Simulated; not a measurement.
{"series": "Core-level shifts of the host's atoms around a guest on a site of N in bulk hexagonal BN", "what_changes": "the guest and the charge, and with them at times the shape or the kind of site", "about": "These values are gathered from the members' own records, and the series may have further members that aren't given here. A pair of members is compared in the methods that have both. The methods disagree on it if two put it in opposite orders, each by more than any stated margin, and it's otherwise too close to tell if one is within that margin. Signs are counted likewise. A percentage is null where the mean size is within the margin. Agreement between methods doesn't show that they're right.", "quantities": [{"quantity": "the N 1s shift of any N that is bonded to H, or else of the defect's own N, or else of the one whose bonds it changes most, or if our count of bonds finds none, of the one within 5.5 Å that has the largest initial-state shift, against its own site in the perfect crystal (or, if it's on none, the mean of the sites), in eV", "methods_and_checks": ["Each is a ΔSCF shift in VASP, with a whole core hole, on r²SCAN's structure in a cell of 168 sites, and is positive for a higher binding energy. A small v is a vacancy. This method missed its lab check: r²SCAN's shifts of hosts' atoms were a mean 56% off those measured for the same bonds at surfaces, at interfaces and in films, mostly too large at charged defects and too small at neutral ones, and its shifts of guests were 89% off. That of Si–H in silicon had the wrong sign, and no metal's line was checked."], "members": [{"member": "C_N(+1)", "note": "The N is on or near a site of its own, 2.5 Å from the nearest part of the defect, and has 3 B at 1.43 to 1.46 Å. It was chosen for its initial-state shift. With the hole the lowest empty level lies only 0.20 eV in PBEsol above the highest filled one, at this k-point, and the far atoms feel only part of the charge that they do of a hole in the perfect crystal (62% in r²SCAN and 63% in PBEsol). So some charge may have fallen towards that hole, or another final state may lie close by, and this shift is less sure.", "r²SCAN": 0.63, "HSE06": 0.8, "PBEsol": 0.56}, {"member": "C_N(-1)", "note": "The N is on or near a site of its own, 2.5 Å from the nearest part of the defect, and has 3 B at 1.42 to 1.47 Å. It was chosen for its initial-state shift.", "r²SCAN": -1.32, "HSE06": -1.34, "PBEsol": -1.28}, {"member": "O_N(+1)", "note": "The N is on or near a site of its own, 2.5 Å from the nearest part of the defect, and has 3 B at 1.41 to 1.47 Å. It was chosen for its initial-state shift.", "r²SCAN": 1.39, "HSE06": 1.4, "PBEsol": 1.34}], "agreement": {"margin": 0.1, "all methods": {"on_each_member's_sign": {"agree": 3, "disagree": 0}, "on_each_pair's_order": {"agree": 3, "disagree": 0}}, "HSE06 against r²SCAN": {"on_each_member's_sign": {"agree": 3, "disagree": 0}, "on_each_pair's_order": {"agree": 3, "disagree": 0}, "mean_difference": 0.0533, "mean_absolute_difference_as_percent_of_the_mean_size": 6.0, "mean_absolute_difference_in_changes_between_members_as_percent_of_their_mean_size": 7.0}, "PBEsol against r²SCAN": {"on_each_member's_sign": {"agree": 3, "disagree": 0}, "on_each_pair's_order": {"agree": 3, "disagree": 0}, "mean_difference": -0.0267, "mean_absolute_difference_as_percent_of_the_mean_size": 4.8, "mean_absolute_difference_in_changes_between_members_as_percent_of_their_mean_size": 4.1}}}, {"quantity": "the B 1s shift of the defect's own B, or else of the one whose bonds it changes most, or if our count of bonds finds none, of the one within 5.5 Å that has the largest initial-state shift, against its own site in the perfect crystal (or, if it's on none, the mean of the sites), in eV", "methods_and_checks": ["Each is a ΔSCF shift in VASP, with a whole core hole, on r²SCAN's structure in a cell of 168 sites, and is positive for a higher binding energy. A small v is a vacancy. This method missed its lab check: r²SCAN's shifts of hosts' atoms were a mean 56% off those measured for the same bonds at surfaces, at interfaces and in films, mostly too large at charged defects and too small at neutral ones, and its shifts of guests were 89% off. That of Si–H in silicon had the wrong sign, and no metal's line was checked. In our test on one pair of gas molecules, the frozen core of this PAW file for B made the B 1s shift 7% larger than all-electron ΔSCF's in PySCF."], "members": [{"member": "C_N(-1)", "note": "The B is on or near a site of its own, 1.5 Å from the nearest part of the defect, and has 1 C at 1.46 Å and 2 N at 1.47 Å.", "r²SCAN": -2.89, "HSE06": -2.93, "PBEsol": -2.74}, {"member": "O_N(+1)", "note": "The B is on or near a site of its own, 1.5 Å from the nearest part of the defect, and has 2 N at 1.41 Å and 1 O at 1.49 Å.", "r²SCAN": 2.54, "HSE06": 2.59, "PBEsol": 2.43}], "agreement": {"margin": 0.1, "all methods": {"on_each_member's_sign": {"agree": 2, "disagree": 0}, "on_each_pair's_order": {"agree": 1, "disagree": 0}}, "HSE06 against r²SCAN": {"on_each_member's_sign": {"agree": 2, "disagree": 0}, "on_each_pair's_order": {"agree": 1, "disagree": 0}, "mean_difference": 0.005, "mean_absolute_difference_as_percent_of_the_mean_size": 1.7, "mean_absolute_difference_in_changes_between_members_as_percent_of_their_mean_size": 1.7}, "PBEsol against r²SCAN": {"on_each_member's_sign": {"agree": 2, "disagree": 0}, "on_each_pair's_order": {"agree": 1, "disagree": 0}, "mean_difference": 0.02, "mean_absolute_difference_as_percent_of_the_mean_size": 4.8, "mean_absolute_difference_in_changes_between_members_as_percent_of_their_mean_size": 4.8}}}]}